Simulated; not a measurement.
{"formula": "Ni8In2P", "space_group": "P4/mmm", "property": "orbital make-up of the electronic states", "method": {"name": "r²SCAN, with Löwdin's projections of the states", "program": "our DFT code", "known_error": "In our tests on 61 crystals, our DFT code and VASP agreed within 0.05 eV on a centre and 1 point on a share nine times in ten, but another choice of orbitals often changes a share by 10 to 60% of itself, and typically moves a centre by 0.1 eV, or by 0.3 for an early metal's d and 0.7 for a metal's p."}, "notes": ["Our DFT code projects the states on free atoms' orbitals, made orthogonal by Löwdin's method, and our own script averages over energy, so counts and shares are approximate.", "A shell's centre is the mean energy of the middle 80% of its filled states, over all its element's atoms, and its marks are the means around their 10% and 90% points. Its count includes its share of the bonds, so a formally empty shell has one too.", "Energies are from the Fermi level, and states are counted down to −12 eV, or −17 for In 5s, In 5p and P 3p. A shell may have gaps between its marks, so its centre is a mean and needn't be a level. Weight in a distant band can pull a mark far out, and the centre too.", "Densities of states are of both spins, and are converged to about 5%, except beside narrow peaks and in dips. Those at the Fermi level are averaged over about 0.1 eV, so beside a steep edge they take in its tail.", "The rest of the states lies in shells that aren't named, such as most elements' outer s, or in no orbital, as between the atoms. Most metals' empty p shells aren't projected on, so their neighbours' counts and shares take in part of that weight.", "These states are calculated without spin–orbit coupling, which would split In 5p."], "caution": "The crystal's structure or ground state is in some doubt; see the notes after the results.", "structure": {"cell": {"a": 3.662, "c": 10.097}, "sites": [["Ni", "2e", 0, 0.5, 0.5], ["Ni", "2g", 0, 0, 0.3181], ["Ni", "4i", 0, 0.5, 0.1252], ["In", "2h", 0.5, 0.5, 0.3133], ["P", "1a", 0, 0, 0]], "relaxed_in": "r²SCAN", "starting_structure": "a guess, made by putting other elements into a structure that a learned potential had relaxed, and scaling its cell"}, "values": {"filled_shells": {"Ni 3d": {"electrons_per_atom": 8.9, "centre_eV": -1.72, "lower_mark_eV": -3.4, "upper_mark_eV": -0.5}, "In 5s": {"electrons_per_atom": 1.3, "centre_eV": -6.72, "lower_mark_eV": -8.9, "upper_mark_eV": -2.6}, "In 5p": {"electrons_per_atom": 2.5, "centre_eV": -3.87, "lower_mark_eV": -7.1, "upper_mark_eV": -1.7}, "P 3p": {"electrons_per_atom": 3.8, "centre_eV": -5.57, "lower_mark_eV": -7.1, "upper_mark_eV": -2.2}}, "states_at_the_fermi_level_per_eV_per_atom": 0.52, "mean_states_per_eV_per_atom_in_ranges_from_the_fermi_level": {"−1.5 to 0 eV": 2.07, "−0.3 to 0 eV": 1.06, "0 to 0.3 eV": 0.3, "0 to 1.5 eV": 0.4}, "shares_at_the_fermi_level_percent": {"Ni 3d": 86, "In 5p": 3, "In 5s": 3, "P 3p": 2, "the rest": 6}, "states_at_the_fermi_level_per_eV_per_atom_of_its_element": {"Ni 3d": 0.62, "In 5s": 0.081, "In 5p": 0.088, "P 3p": 0.14}}, "ground_state": {"method": "r²SCAN", "program": "our DFT code", "energy_above_hull_meV_per_atom": 31, "magnetic_order": "ferromagnetic", "kind_of_order_is_decided_in_this_method": false}, "notes_on_the_results": {"notes": ["Within 1.5 eV of the Fermi level the density of states, per eV and atom and averaged over about 0.1 eV, is highest (3.46) at −0.95 eV. It stays above half of that from −2.12 to −0.53 eV, which reaches beyond those 1.5 eV. Within 1.5 eV of the Fermi level it is lowest (0.28) at +0.20 eV.", "The remaining notes are on the crystal's structure and ground state.", "The magnetic order is undecided, since the lowest states are too close to rank with confidence. DFT often gives a metal weak moments that the real one lacks, so this one's may not be real."]}, "run_times": {"this_property": ["Our DFT code, r²SCAN single point with density of states (11 atoms, 400 k-points, 2,268-point k-mesh for the density of states, spin-polarised): 1.7 min on 16 vCPUs (Intel Xeon)."]}}